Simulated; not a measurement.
{"series": "Ordered monolayers: R–NH₂ → RNH₂*; bare wurtzite ZnO(10-10); 3.98 molecules per nm²", "what_changes": "the tail", "about": "These values are gathered from the members' own records, and the series may have further members that aren't given here. A pair of members is compared in the methods that have both. The methods disagree on it if two put it in opposite orders, each by more than any stated margin, and it's otherwise too close to tell if one is within that margin. Signs are counted likewise. A percentage is null where the mean size is within the margin. Agreement between methods doesn't show that they're right.", "quantities": [{"quantity": "the energy of the equation, per molecule, in eV", "methods_and_checks": ["Plane-wave PAW DFT in VASP 6.6.1, at 0 K with no vibrations. rev-vdW-DF2 relaxed the structures, and r²SCAN+rVV10, optB88-vdW and BEEF-vdW are single points on those. These calculations missed our marks against measured monolayers, as their changes of work function are off by 69 to 87%, mostly too negative, and their energies are unchecked. A second, harder search of 55 random layers found a packing over 0.1 eV lower for 3 of them, by up to 0.3 eV (16%). It moved their changes of work function, which depend strongly on the packing, by about 0.14 eV (12%) on average, and by up to 1.6 eV."], "members": [{"member": "R = butyl", "rev-vdW-DF2": -1.62, "r²SCAN+rVV10": -1.74, "optB88-vdW": -1.81, "BEEF-vdW": -1.26}, {"member": "R = phenyl", "rev-vdW-DF2": -1.57, "r²SCAN+rVV10": -1.69, "optB88-vdW": -1.77, "BEEF-vdW": -1.25}, {"member": "R = octyl", "rev-vdW-DF2": -1.95, "r²SCAN+rVV10": -2.07, "optB88-vdW": -2.29, "BEEF-vdW": -1.55}, {"member": "R = dodecyl", "rev-vdW-DF2": -2.25, "r²SCAN+rVV10": -2.37, "optB88-vdW": -2.72, "BEEF-vdW": -1.78}, {"member": "R = octadecyl", "rev-vdW-DF2": -2.83, "r²SCAN+rVV10": -2.97, "optB88-vdW": -3.51, "BEEF-vdW": -2.21}], "agreement": {"margin": 0.1, "all methods": {"on_each_member's_sign": {"agree": 5, "disagree": 0}, "on_each_pair's_order": {"agree": 9, "disagree": 0, "too_close_to_tell": 1}}, "r²SCAN+rVV10 against rev-vdW-DF2": {"on_each_member's_sign": {"agree": 5, "disagree": 0}, "on_each_pair's_order": {"agree": 9, "disagree": 0, "too_close_to_tell": 1}, "mean_difference": -0.124, "mean_absolute_difference_as_percent_of_the_mean_size": 6.1, "mean_absolute_difference_in_changes_between_members_as_percent_of_their_mean_size": 1.3}, "optB88-vdW against rev-vdW-DF2": {"on_each_member's_sign": {"agree": 5, "disagree": 0}, "on_each_pair's_order": {"agree": 9, "disagree": 0, "too_close_to_tell": 1}, "mean_difference": -0.376, "mean_absolute_difference_as_percent_of_the_mean_size": 18.4, "mean_absolute_difference_in_changes_between_members_as_percent_of_their_mean_size": 39.7}, "BEEF-vdW against rev-vdW-DF2": {"on_each_member's_sign": {"agree": 5, "disagree": 0}, "on_each_pair's_order": {"agree": 9, "disagree": 0, "too_close_to_tell": 1}, "mean_difference": 0.434, "mean_absolute_difference_as_percent_of_the_mean_size": 21.2, "mean_absolute_difference_in_changes_between_members_as_percent_of_their_mean_size": 22.5}}}, {"quantity": "the change of work function, in eV", "methods_and_checks": ["Plane-wave PAW DFT in VASP 6.6.1, at 0 K with no vibrations. rev-vdW-DF2 relaxed the structures, and r²SCAN+rVV10, optB88-vdW and BEEF-vdW are single points on those. These calculations missed our marks against measured monolayers, as their changes of work function are off by 69 to 87%, mostly too negative, and their energies are unchecked. A second, harder search of 55 random layers found a packing over 0.1 eV lower for 3 of them, by up to 0.3 eV (16%). It moved their changes of work function, which depend strongly on the packing, by about 0.14 eV (12%) on average, and by up to 1.6 eV."], "members": [{"member": "R = butyl", "rev-vdW-DF2": -2.46, "r²SCAN+rVV10": -2.45, "optB88-vdW": -2.47, "BEEF-vdW": -2.43}, {"member": "R = phenyl", "rev-vdW-DF2": -1.92, "r²SCAN+rVV10": -1.9, "optB88-vdW": -1.93, "BEEF-vdW": -1.89}, {"member": "R = octyl", "rev-vdW-DF2": -2.47, "r²SCAN+rVV10": -2.46, "optB88-vdW": -2.48, "BEEF-vdW": -2.44}, {"member": "R = dodecyl", "rev-vdW-DF2": -2.46, "r²SCAN+rVV10": -2.44, "optB88-vdW": -2.46, "BEEF-vdW": -2.42}, {"member": "R = octadecyl", "rev-vdW-DF2": -2.45, "r²SCAN+rVV10": -2.44, "optB88-vdW": -2.46, "BEEF-vdW": -2.42}], "agreement": {"margin": 0.3, "all methods": {"on_each_member's_sign": {"agree": 5, "disagree": 0}, "on_each_pair's_order": {"agree": 4, "disagree": 0, "too_close_to_tell": 6}}, "r²SCAN+rVV10 against rev-vdW-DF2": {"on_each_member's_sign": {"agree": 5, "disagree": 0}, "on_each_pair's_order": {"agree": 4, "disagree": 0, "too_close_to_tell": 6}, "mean_difference": 0.014, "mean_absolute_difference_as_percent_of_the_mean_size": 0.6, "mean_absolute_difference_in_changes_between_members_as_percent_of_their_mean_size": null}, "optB88-vdW against rev-vdW-DF2": {"on_each_member's_sign": {"agree": 5, "disagree": 0}, "on_each_pair's_order": {"agree": 4, "disagree": 0, "too_close_to_tell": 6}, "mean_difference": -0.008, "mean_absolute_difference_as_percent_of_the_mean_size": 0.3, "mean_absolute_difference_in_changes_between_members_as_percent_of_their_mean_size": null}, "BEEF-vdW against rev-vdW-DF2": {"on_each_member's_sign": {"agree": 5, "disagree": 0}, "on_each_pair's_order": {"agree": 4, "disagree": 0, "too_close_to_tell": 6}, "mean_difference": 0.032, "mean_absolute_difference_as_percent_of_the_mean_size": 1.4, "mean_absolute_difference_in_changes_between_members_as_percent_of_their_mean_size": null}}}]}